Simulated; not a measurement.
{"material": "C2/m BiSe₂(10-1) on I4/mmm Ba₂PbO₄(001)", "family": "junctions of semiconductors and insulators", "design": {"substrate": "Ba2PbO4", "film": "BiSe2", "fit": 1}, "method": "One abrupt interface between two stoichiometric slabs in vacuum, at 0 K, with the film strained to the substrate. Indices are on the axes of each space group's standard setting. Each crystal was relaxed beforehand in r²SCAN+rVV10 in VASP. The learned potential PET-MAD ranked its faces and endings, and with D3 chose the arrangement, and but for magnetic metals and some other magnets set the film's thinning and inner displacements and each slab's far face, which DFT holds as they are. r²SCAN+rVV10 in our DFT code (PAW, 480 eV, dipole correction) relaxed up to 6 Å on each side of the interface, and the same atoms of each slab alone, for up to three pairs of endings. The values are those of the pair with the highest work of separation less the cost of its two cuts, which is the potential's less what the bare slabs gain in DFT. That pair's bare film is then compared, by its shape, with a table, made once beforehand, of the substrates that this library's calculations relaxed for the same cut of its face. Here the most like of them lies clearly above the lowest in a cell that tiles this one, of those with no more paired anions. So the film is also started from that lowest slab, strained to fit, and relaxed and run in the same way as the search's. It ends 0.16 J/m² lower, so the work of separation, the film's bare levels and the dipole are that film's. The field that carries the film's band edges to the interface in the joined cell is still fitted with the search's own film. Band edges are those of the unstrained bulk crystals in HSE06, plus any spin–orbit shift, lined up by the atoms' potentials in each slab's middle, and followed to the interface along any field there. The spin–orbit shifts of Ba₂PbO₄ and BiSe₂ are HSE06's own, on that build. They're how far the whole zone's edges move, against the mean potential, when the coupling is turned on.", "check_against_measurements": {"summary": "The valence offsets were compared with published measurements on 103 pairs, whatever face was measured, and the conduction offsets on 40, many of them derived from measured gaps. They were 0.91 and 0.93 eV off (root mean square). Half of the valence offsets were within 0.38 eV, but 19 missed by over 1 eV, and the worst by 3.9 eV. Sorted afterwards, those with a face that is said to be made neutral by a partly filled plane, or with a warning of a field, did no better than predicting no change, and those with a gap of over 6 eV were about 1.2 eV off. The work and the dipole are unchecked. About a fifth of the library was added after this comparison: most of its magnets, ordered alloys and semimetals, every crystal of over 24 atoms, and those with Pr, Nd or a noble gas.", "properties": {"valence offset": {"bar": "missed, with a mean error in a change of 0.92 eV, against a bar of 0.35 and 1.76 for predicting no change", "least_change_taken_as_resolved": "0.95 eV"}, "conduction offset": {"bar": "missed, with a mean error in a change of 0.70 eV, against a bar of 0.35 and 1.42 for predicting no change", "least_change_taken_as_resolved": "0.95 eV"}}}, "known_limit": "Our DFT code often warns that a k-mesh, which is shifted off Γ, lacks the crystal's symmetry. For 107 bulk crystals with that warning, the HSE06 gaps were within 0.1 eV of VASP's. Its effect on the slabs is untested.", "warnings": ["Nothing tests how far the two crystals would react in time, or whether this interface could be grown. Other faces, endings or oxygen contents can give very different values."], "caution": "Some of these results are doubtful; see the notes after them.", "substrate": {"formula": "Ba2PbO4", "space_group": "I4/mmm", "lattice_lengths_A": [4.31, 4.31, 13.245], "face": "(001)", "cells_in_the_ending": 1, "outer_planes_before_relaxing": "BaO, PbO₂ at 2.2 Å", "on_the_relaxed_bare_face": "each element's outermost atom lies at a depth of 0.0 Å for O, 0.2 Å for Ba and 2.1 Å for Pb", "hse06_gap_eV": 2.42, "r2scan_rvv10_gap_without_spin_orbit_coupling_eV": 1.74, "spin_orbit_coupling_included": true, "bare_ionisation_energy_eV": 4.88, "bare_electron_affinity_eV": 2.45}, "film": {"formula": "BiSe2", "space_group": "C2/m", "lattice_lengths_A": [16.756, 4.162, 12.138], "face": "(10-1)", "cells_in_the_ending": 1, "outer_planes_before_relaxing": "Bi, Se at 0.4 Å, Se at 1.0 Å, BiSe at 1.4 Å", "on_the_relaxed_bare_face": "each element's outermost atom lies at a depth of 0.0 Å for Se and 1.4 Å for Bi", "note": "The lattice lengths are the unstrained crystal's, and the bare levels the strained film's.", "hse06_gap_eV": 0.7, "r2scan_rvv10_gap_without_spin_orbit_coupling_eV": 1.05, "spin_orbit_coupling_included": true, "bare_ionisation_energy_eV": 5.8, "bare_electron_affinity_eV": 5.09}, "fit": "1 cell of BiSe₂(10-1) on 3 of Ba₂PbO₄(001), with [010] along [010], in 55.7 Å² and 111 atoms; the film is strained by +3.6% and −3.9% in the plane and +0.3% along its normal", "values": {"valence_offset_eV": 1.56, "conduction_offset_eV": -0.16, "work_of_separation_J_per_m2": 0.7, "shortest_distance_across_A": 2.12, "interface_dipole_eV": 2.48, "alignment": "straddling (type I), with the lower conduction edge in BiSe₂ and the higher valence edge in BiSe₂"}, "standard_errors": {}, "definitions": {"valence_offset_eV": "The film's valence edge less the substrate's.", "conduction_offset_eV": "The film's conduction edge less the substrate's.", "work_of_separation_J_per_m2": "The energy to part the interface into two relaxed slabs, with the film still strained.", "shortest_distance_across_A": "The shortest distance between an atom of the substrate and one of the film.", "interface_dipole_eV": "How far joining raises the film's levels against the substrate's, from where a common vacuum level puts them."}, "search": ["the learned potential PET-MAD, with D3's dispersion, relaxed 32 placings, and has a work of separation of 0.91 J/m² for this one, against its own bare slabs", "Ba₂PbO₄ ends, before relaxing and in one cell of its face, in BaO, PbO₂ at 2.2 Å", "BiSe₂ ends, before relaxing and in one cell of its face, in Bi, Se at 0.4 Å, Se at 1.0 Å, BiSe at 1.4 Å"], "other_endings": [], "bonding": "shortest distance across 2.12 Å (Bi–O, the film's atom first); contacts within 1.17 times their covalent radii and 0.7 Å of both atoms' shortest: Bi–O 1.8 per nm² at 2.12 Å, Se–Ba 7.2 per nm² at 3.30–3.71 Å", "structure": {"cell_A": [[4.31, 0.0, 0.0], [0.0, 12.931, 0.0], [0.0, 0.0, 56.0]], "symbols": "O Ba Pb O O Ba O O Ba Pb O O Ba O O Ba Pb O O Ba O O Ba Pb O O Ba O O Ba Pb O O Ba O O Ba Pb O O Ba O O Ba Pb O O Ba O O Ba Pb O O Ba O O Ba Pb O O Ba O Bi Se Se Bi Se Se Se Se Bi Se Se Bi Bi Se Se Bi Se Se Se Se Bi Se Se Bi Bi Se Se Bi Se Se Se Se Bi Se Se Bi Bi Se Se Bi Se Se Se Se Bi Se Se Bi", "substrate_atoms": 63, "positions_from_the_learned_potential_A": [[4.3, 0.0, 6.63], [2.15, 2.15, 6.84], [4.31, 4.31, 8.75], [2.15, 4.31, 8.74], [4.3, 2.16, 8.74], [2.15, 2.15, 10.68], [4.31, 4.32, 10.91], [2.16, 2.16, 13.21], [4.31, 4.31, 13.45], [2.16, 2.16, 15.37], [4.31, 2.16, 15.37], [2.16, 4.31, 15.37], [0.0, 0.0, 17.29], [2.16, 2.16, 17.53], [0.01, 12.77, 19.96], [2.16, 2.09, 20.08], [0.01, 12.9, 22.16], [2.16, 12.93, 22.36], [0.01, 2.1, 22.0], [2.26, 2.43, 23.94], [4.29, 4.48, 23.93], [4.3, 4.31, 6.63], [2.15, 6.46, 6.84], [4.31, 8.62, 8.75], [2.15, 8.62, 8.74], [4.3, 6.47, 8.74], [2.15, 6.46, 10.68], [4.31, 8.63, 10.91], [2.16, 6.47, 13.21], [4.31, 8.62, 13.45], [2.16, 6.47, 15.37], [4.31, 6.47, 15.37], [2.16, 8.62, 15.37], [0.0, 4.31, 17.29], [2.16, 6.47, 17.53], [0.01, 4.1, 19.76], [2.16, 6.48, 20.02], [0.01, 4.32, 21.85], [2.16, 4.31, 21.88], [0.01, 6.48, 21.58], [2.13, 6.35, 23.92], [4.3, 8.32, 24.04], [4.3, 8.62, 6.63], [2.15, 10.77, 6.84], [4.31, 0.0, 8.75], [2.15, 12.93, 8.74], [4.3, 10.78, 8.74], [2.15, 10.77, 10.68], [4.31, 0.01, 10.91], [2.16, 10.78, 13.21], [4.31, 12.93, 13.45], [2.16, 10.78, 15.37], [4.31, 10.78, 15.37], [2.16, 12.93, 15.37], [0.0, 8.62, 17.29], [2.16, 10.78, 17.53], [4.31, 8.95, 19.84], [2.16, 10.83, 20.1], [4.31, 8.62, 21.95], [2.15, 8.64, 21.96], [4.3, 10.81, 22.55], [2.13, 10.22, 24.18], [4.29, 0.66, 24.58], [3.71, 6.89, 49.37], [3.9, 3.52, 49.34], [0.46, 9.26, 48.97], [1.57, 2.31, 47.92], [3.99, 0.0, 48.21], [1.48, 7.01, 47.6], [1.91, 4.89, 46.34], [3.98, 12.02, 46.03], [1.74, 9.99, 45.79], [4.03, 2.28, 45.32], [4.0, 8.18, 44.78], [4.04, 4.83, 44.39], [1.89, 1.29, 43.57], [1.89, 10.88, 43.17], [1.89, 3.83, 42.62], [4.04, 9.15, 42.21], [1.9, 7.06, 42.1], [4.04, 1.28, 41.53], [4.04, 12.16, 40.41], [1.88, 6.38, 39.83], [4.04, 4.29, 39.72], [1.89, 9.61, 39.32], [1.89, 2.55, 38.76], [1.89, 12.15, 38.37], [4.04, 8.61, 37.54], [4.05, 5.27, 37.15], [4.04, 11.15, 36.59], [1.89, 3.53, 36.19], [4.05, 1.45, 36.07], [1.89, 8.59, 35.5], [1.89, 6.54, 34.39], [4.04, 0.76, 33.81], [1.89, 11.6, 33.7], [4.04, 3.99, 33.3], [4.04, 9.87, 32.74], [4.04, 6.53, 32.35], [1.99, 2.87, 31.58], [1.92, 12.61, 31.17], [1.86, 5.46, 30.61], [4.06, 10.87, 30.05], [1.95, 8.84, 29.81], [4.08, 2.81, 29.56], [3.56, 0.79, 28.45], [1.83, 7.8, 27.69], [3.65, 5.57, 28.12], [3.88, 10.88, 26.92], [1.69, 4.46, 26.66], [0.92, 0.14, 26.37]], "relaxed_positions_A": [[4.3, 0.0, 6.63], [2.15, 2.15, 6.84], [4.31, 4.31, 8.75], [2.15, 4.31, 8.74], [4.3, 2.16, 8.74], [2.15, 2.15, 10.68], [4.31, 4.32, 10.91], [2.16, 2.16, 13.21], [4.31, 4.31, 13.45], [2.16, 2.16, 15.37], [4.31, 2.16, 15.37], [2.16, 4.31, 15.37], [0.0, 0.0, 17.29], [2.16, 2.16, 17.53], [0.01, 12.77, 19.96], [2.16, 2.07, 20.1], [0.01, 12.91, 22.19], [2.17, 12.97, 22.26], [0.0, 2.1, 21.97], [2.27, 2.44, 23.94], [4.28, 4.46, 23.91], [4.3, 4.31, 6.63], [2.15, 6.46, 6.84], [4.31, 8.62, 8.75], [2.15, 8.62, 8.74], [4.3, 6.47, 8.74], [2.15, 6.46, 10.68], [4.31, 8.63, 10.91], [2.16, 6.47, 13.21], [4.31, 8.62, 13.45], [2.16, 6.47, 15.37], [4.31, 6.47, 15.37], [2.16, 8.62, 15.37], [0.0, 4.31, 17.29], [2.16, 6.47, 17.53], [0.0, 4.13, 19.75], [2.16, 6.48, 20.04], [0.01, 4.31, 21.84], [2.16, 4.31, 21.86], [0.01, 6.48, 21.61], [2.13, 6.34, 23.9], [4.29, 8.32, 24.03], [4.3, 8.62, 6.63], [2.15, 10.77, 6.84], [4.31, 0.0, 8.75], [2.15, 12.93, 8.74], [4.3, 10.78, 8.74], [2.15, 10.77, 10.68], [4.31, 0.01, 10.91], [2.16, 10.78, 13.21], [4.31, 12.93, 13.45], [2.16, 10.78, 15.37], [4.31, 10.78, 15.37], [2.16, 12.93, 15.37], [0.0, 8.62, 17.29], [2.16, 10.78, 17.53], [4.3, 8.94, 19.84], [2.16, 10.85, 20.13], [4.3, 8.62, 21.94], [2.14, 8.63, 21.96], [4.3, 10.82, 22.52], [2.11, 10.18, 24.2], [4.31, 0.65, 24.5], [3.72, 6.9, 49.36], [3.91, 3.53, 49.33], [0.47, 9.27, 48.96], [1.58, 2.32, 47.9], [4.0, 0.01, 48.2], [1.49, 7.02, 47.58], [1.92, 4.89, 46.32], [3.99, 12.03, 46.02], [1.75, 10.0, 45.78], [4.04, 2.28, 45.31], [4.01, 8.18, 44.77], [4.05, 4.84, 44.38], [1.9, 1.3, 43.55], [1.9, 10.89, 43.16], [1.9, 3.84, 42.6], [4.05, 9.16, 42.2], [1.9, 7.07, 42.08], [4.05, 1.29, 41.51], [4.05, 12.16, 40.4], [1.89, 6.39, 39.82], [4.05, 4.29, 39.7], [1.9, 9.61, 39.31], [1.89, 2.56, 38.75], [1.9, 12.15, 38.36], [4.05, 8.61, 37.53], [4.06, 5.27, 37.14], [4.05, 11.15, 36.58], [1.9, 3.54, 36.18], [4.06, 1.46, 36.06], [1.9, 8.6, 35.49], [1.9, 6.55, 34.38], [4.05, 0.77, 33.79], [1.9, 11.61, 33.68], [4.05, 4.0, 33.29], [4.05, 9.88, 32.72], [4.05, 6.54, 32.33], [1.99, 2.88, 31.58], [1.91, 12.62, 31.15], [1.88, 5.47, 30.6], [4.05, 10.88, 30.07], [1.94, 8.84, 29.81], [4.08, 2.83, 29.55], [3.58, 0.81, 28.41], [1.81, 7.83, 27.68], [3.62, 5.6, 28.11], [3.93, 10.86, 26.87], [1.69, 4.46, 26.64], [0.92, 0.14, 26.33]], "largest_force_eV_per_A": 0.009}, "notes_on_the_results": {"warnings": ["The joined cell has rearranged, moving an atom of Se in BiSe₂ by 2.4 Å, and another search could end elsewhere.", "Alone, the slab of BiSe₂ has rearranged, moving an atom of Se by 3.6 Å. Its bare levels are that slab's, and the work is measured against it.", "The joined cell is the search's own, and wasn't started again from the lower bare film, so it may not be the lowest. A lower one would have a higher work, and could have another line-up and dipole.", "The comparison with measurements had each search's own bare slabs and joined cell, so it doesn't test a work that is found this way.", "The comparison with measurements had no search of the whole zone, and took every spin–orbit shift from r²SCAN, so it doesn't test how the edges of Ba₂PbO₄ and BiSe₂ are found here."]}, "run_times": ["structure search with the learned potential PET-MAD and D3 (111 atoms): 262 s on 16 vCPUs (AMD EPYC).", "r²SCAN+rVV10 potentials and edges of a bulk crystal in our DFT code, 2 runs (7 to 12 atoms): 9 to 14 s each on 16 vCPUs (AMD EPYC, Intel Xeon).", "HSE06 band edges of a bulk crystal in our DFT code, 2 runs (7 to 12 atoms): 12 to 15 s each on 16 vCPUs (AMD EPYC, Intel Xeon).", "r²SCAN+rVV10 relaxation of a slab in our DFT code, 3 runs (48 to 111 atoms): 86 to 863 s each on 16 vCPUs (Intel Xeon).", "r²SCAN+rVV10 single point of a slab in our DFT code, 3 runs (48 to 111 atoms): 85 to 165 s each on 16 vCPUs (AMD EPYC, Intel Xeon).", "r²SCAN+rVV10 relaxation of the film that starts from the table's slab in our DFT code (48 atoms): 156 s on 16 vCPUs (Intel Xeon).", "r²SCAN+rVV10 single point of the film that starts from the table's slab in our DFT code (48 atoms): 50 s on 16 vCPUs (Intel Xeon).", "HSE06 band edges of Ba₂PbO₄, at listed points and over the zone, in our DFT code (7 atoms): 11 s on 16 vCPUs (Intel Xeon).", "HSE06 band edges of Ba₂PbO₄ over the zone, without and with spin–orbit coupling, each started from r²SCAN, in our DFT code (7 atoms): 84 s on 16 vCPUs (Intel Xeon).", "HSE06 band edges of BiSe₂, at listed points and over the zone, in our DFT code (12 atoms): 23 s on 16 vCPUs (AMD EPYC).", "HSE06 band edges of BiSe₂ over the zone, without and with spin–orbit coupling, each started from r²SCAN, in our DFT code (12 atoms): 514 s on 16 vCPUs (Intel Xeon)."]}